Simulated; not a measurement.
{"formula": "Mn2Pd9Al", "space_group": "P4/mmm", "property": "magnetic ground state among collinear orders", "method": {"name": "r²SCAN", "program": "dft", "known_error": "On metals of V to Ni other than oxides and halides in our tests, it told rightly whether a magnet has a net moment or is an antiferromagnet in 82 of 96, made strong magnets' net moments 14% too large on average, and gave moments to 13 of 22 that have no magnetic order. Its competing phases and elements may have used any of our builds. Put on one zero, their energies agreed within 0.13 meV per atom in nine of ten, but about one magnetic run in fifty ended in another state."}, "notes": ["The moments are spins alone, and a site's is that within a sphere whose radius is about 0.4 of its atom's shortest bond.", "A label such as Pd2 counts that element's sites, in the structure's order.", "Plain r²SCAN's moments in the antiferromagnetic metals that we tested were about right where the measured ones are large, but 1 to 2 μB too high where those are about 2 μB or less. Plain r²SCAN also gives moments, small or large, to many metals that have no magnetic order."], "caution": "Some of these results are doubtful; see the notes after them.", "structure": {"cell": {"a": 3.901, "c": 11.601}, "sites": [["Mn", "2g", 0, 0, 0.3318], ["Pd", "1c", 0.5, 0.5, 0], ["Pd", "2e", 0, 0.5, 0.5], ["Pd", "2h", 0.5, 0.5, 0.332], ["Pd", "4i", 0, 0.5, 0.1632], ["Al", "1a", 0, 0, 0]], "relaxed_in": "r²SCAN", "starting_structure": "a guess, made by putting other elements into a known structure and scaling its cell"}, "values": {"magnetic_order": "antiferromagnetic", "kind_of_order_is_decided_in_this_method": false, "net_moment_μB_per_formula_unit": 0.0, "site_moments_μB": {"Mn": [4.17, -4.17], "Pd2": [0.23, -0.23], "Pd3": [0.22, -0.22], "Pd4": [0.11, -0.11]}, "list_of_orders": [{"order": "the ground state's order (spins opposed in none of the Mn–Mn pairs at 3.90 Å, none at 5.52 Å and all at 7.70 Å)", "energy_meV_per_magnetic_atom": -3.6}, {"order": "parallel spins", "energy_meV_per_magnetic_atom": 0}, {"order": "spins opposed in 1/5 of the Mn–Mn pairs at 3.90 Å, 3/8 at 5.52 Å and none at 7.70 Å", "energy_meV_per_magnetic_atom": 17.0}, {"order": "spins opposed in 1/5 of the Mn–Mn pairs at 3.90 Å, half at 5.52 Å and none at 7.70 Å", "energy_meV_per_magnetic_atom": 28}, {"order": "spins opposed in all of the Mn–Mn pairs at 3.90 Å, none at 5.52 Å and none at 7.70 Å", "energy_meV_per_magnetic_atom": 101}]}, "ground_state": {"method": "r²SCAN", "program": "dft", "energy_above_hull_meV_per_atom": 17}, "notes_on_the_results": {"notes": ["By their coarse meshes of k-points, the list's energies can be several meV off.", "The magnetic order is undecided, since the lowest states are too close to rank with confidence. One of them has a net moment of 9.7 μB per formula unit, and the values are for another. Spins are parallel out to 6.76 Å, and opposed in all of the Mn–Mn pairs at 7.70 Å and in none at 7.80 Å. The spins form (001) layers 3.9 to 7.7 Å apart, two up and two down.", "This is the lowest state found from 13 collinear starts. The list's distances and energies, per Mn, are from rougher runs with fewer k-points, on the structure relaxed from parallel spins. With the full k-points, and relaxed only where that promised a gain, this state lies 0.9 meV per Mn below parallel spins. Relaxing this order promised next to no gain, so its structure is the one to which the parallel start relaxed. The list leaves out further states, from +40 up."]}}